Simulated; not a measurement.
{"subject": "a clean grain boundary", "material": "RuAl (CsCl type)", "boundary": "Σ77 (8-23)[11-2] symmetric tilt boundary", "method": "Plane-wave PAW DFT in our DFT code, at 0 K, without vibrations or spin–orbit coupling. The cell is a periodic bicrystal of 140 atoms, with two equivalent boundaries about 12 Å apart. r²SCAN relaxed its atoms (to 0.01 eV/Å, from a shaken start in place of the program's test for saddles) and its third vector, with the other two held at r²SCAN's bulk lattice. The boundary's energy is the bicrystal's excess over the perfect crystal, on the same k-points in the plane. The work of separation is the energy to part one boundary into two faces in the same repeat, so it has no plastic work and no larger reconstruction. The faces are as the cut leaves them, and may keep part of the boundary. r²SCAN relaxed the faces on a coarser mesh, and their energy is on the bicrystal's. The values in PBEsol and RPBE are single points on r²SCAN's structures, scaled evenly to each method's own bulk volume. The bicrystal's mesh has 44 k-points, a Gaussian smearing of 0.15 eV is extrapolated to none, and the smooth cutoff's middle is 450 eV in r²SCAN, 450 eV in PBEsol and 450 eV in RPBE. The search for lower electronic states was on for these energies.", "search": "Potentials only proposed the structures. 440 trials, many with annealing, varied the grains' slide and the boundary's number of atoms, in one coincidence cell alone, at the crystal's own composition. Most ran on the learned potential NEP89, and the learned potential PET-MAD ranked the best. The first two searches, which were independent, ended on the same energy. r²SCAN relaxed 3 candidates, and this is the lowest that ended soundly, or the simplest within 0.003 J/m² plus 0.7% of it. The cut is the weakest that the potential found among 122 flat and wavy ones, with the two weakest compared in r²SCAN.", "lab_check": "Our energies of conducting compounds' boundaries have no lab check, as we found no usable measurement.", "our_tests": "These are of samples from all our crystals. Of 62 boundaries searched again, about three times as long and from other seeds, 4 fell by 3 to 5% in energy and no other by over 1%. In 30, grains 1.7 times as thick changed the energy by 1.3% on average (at most 6.5%), and the excess volume by 0.03 Å (10% of its mean). Relaxing 13 again, with no symmetry and the program's own tolerances and test for saddles, left 12 within 0.5%, while one grain of the other transformed. On six, VASP's r²SCAN was within 3% of our DFT code's in the work of separation, and in the energy within 4%, or 0.003 J/m² for a twin of 0.02.", "doubts": ["Its work of separation is an upper bound, as a larger repeat or a further search may find a weaker cut."], "geometry": {"relation": "The upper grain is the lower one turned by 180° about the boundary's normal.", "disorientation_deg": 48.5, "lower_grain's_directions": {"x": "[11-2]", "y": "[1 19 10]"}, "r²SCAN_lattice_constants_A": [2.983, 2.983, 2.983], "in_series": ["symmetric tilt about [11-2], at 72.6° (the tilt angle, which is 0° on (1-10))"]}, "boundary_energy_J_m2": {"r²SCAN": 1.832, "PBEsol": 1.79, "RPBE": 1.608}, "work_of_separation_J_m2": {"r²SCAN": 3.65, "PBEsol": 4.02, "RPBE": 3.18}, "agreement": "The methods agree on the sign of the boundary's energy, and span 12% of r²SCAN's value. The methods agree on the sign of the work of separation, and span 23% of r²SCAN's value.", "r²SCAN_form": {"about": "A bond joins unlike atoms within 3.23 Å, so any between like atoms go uncounted. An atom is disturbed if its nearest shells, of twelve or more atoms, lie, as a root mean square, over a tenth of the shortest bond from their places in either grain. A hole's radius is the distance from its middle to the nearest nucleus. Counts are for one boundary.", "excess_volume_A3_per_A2": 0.31, "repeat_in_coincidence_cells": 1, "repeat's_area_A2": 78.1, "the_boundary's_plane_is": "a mirror", "disturbed_atoms_per_nm2": 32.0, "net_bonds_missing_per_nm2": 10.2, "bonds_cut_in_separation_per_nm2": 30.7, "shortest_distances_A": {"bicrystal": {"Al–Al": 2.52, "Al–Ru": 2.38, "Ru–Ru": 2.29}, "bulk": {"Al–Al": 2.98, "Al–Ru": 2.58, "Ru–Ru": 2.98}}, "roomiest_hole's_radius_A": {"bicrystal": 2.24, "bulk": 1.67}}, "r²SCAN_sites": {"about": "The 12 most disturbed of the boundary's unlike sites, and then the bulk's.", "columns": ["element", "height_over_the_boundary_A", "in_each_repeat", "bonds", "shortest_bond_A", "mean_bond_A", "voronoi_volume_A3"], "rows": [["Ru", 0.0, 1, 7, 2.54, 2.59, 13.6], ["Al", 0.0, 1, 7, 2.55, 2.58, 14.4], ["Al", 0.0, 1, 7, 2.38, 2.48, 12.3], ["Al", 0.0, 1, 9, 2.55, 2.87, 17.1], ["Ru", 0.0, 1, 9, 2.64, 2.79, 16.1], ["Ru", 0.0, 1, 8, 2.44, 2.61, 14.1], ["Al", 0.0, 1, 9, 2.56, 2.74, 15.4], ["Al", 1.26, 2, 6, 2.41, 2.57, 13.7], ["Ru", 1.15, 2, 6, 2.51, 2.6, 13.4], ["Al", 1.49, 2, 7, 2.56, 2.63, 15.1], ["Al", 1.37, 2, 7, 2.48, 2.57, 13.9], ["Ru", 1.25, 2, 7, 2.5, 2.59, 13.5], ["Ru", "bulk", null, 8, 2.58, 2.58, 13.3], ["Al", "bulk", null, 8, 2.58, 2.58, 13.3]]}, "r²SCAN_other_forms": [{"repeat_in_coincidence_cells": 1, "boundary_energy_J_m2": 1.843, "excess_volume_A3_per_A2": 0.32}, {"repeat_in_coincidence_cells": 1, "boundary_energy_J_m2": 1.872, "excess_volume_A3_per_A2": 0.29}], "r²SCAN_structure": {"about": "The relaxed bicrystal, in Cartesian Å. One boundary lies at z = 12.21, and the other at about 0.", "cell": [[7.307, 0.0, 0.0], [-1.218, 10.686, 0.0], [0.0, 0.0, 24.424]], "atoms": ["Al 0.71 5.00 0.00", "Al 1.83 1.09 0.00", "Al 1.82 7.77 0.00", "Al 3.21 3.65 0.00", "Ru 4.37 8.47 0.00", "Ru 5.53 4.42 0.00", "Ru 6.69 0.37 0.00", "Ru 4.32 1.63 1.15", "Ru 3.01 5.81 1.25", "Al -0.57 9.07 1.26", "Al 6.74 2.55 1.37", "Ru 1.85 9.89 1.42", "Al 5.46 6.53 1.49", "Ru 1.86 3.10 1.88", "Al 4.28 10.30 2.11", "Ru 0.66 7.05 2.17", "Al 4.33 3.91 2.43", "Ru 0.59 0.54 2.48", "Al 3.05 7.91 2.66", "Ru -0.53 4.63 2.72", "Al 2.95 1.14 3.19", "Ru 5.50 8.46 3.24", "Al 1.87 5.17 3.46", "Ru 5.48 1.87 3.53", "Al 0.64 9.23 3.70", "Ru 4.30 5.95 3.87", "Al 0.60 2.60 4.08", "Ru 3.05 9.91 4.25", "Al -0.57 6.58 4.44", "Ru 3.08 3.26 4.59", "Al 5.50 10.61 4.71", "Ru 1.84 7.29 4.90", "Al 5.51 3.98 5.04", "Ru 1.80 0.60 5.29", "Al 4.26 7.98 5.45", "Ru 0.61 4.65 5.60", "Al 4.26 1.32 5.77", "Ru -0.59 8.68 5.94", "Al 3.04 5.34 6.11", "Ru 6.68 2.01 6.27", "Al 1.83 9.36 6.44", "Ru 5.48 6.04 6.61", "Al 1.83 2.70 6.76", "Ru 4.29 10.08 6.92", "Al 0.58 6.71 7.17", "Ru 4.25 3.40 7.31", "Al 0.59 0.08 7.50", "Ru 3.01 7.42 7.62", "Al 6.66 4.10 7.77", "Ru 3.04 0.77 7.96", "Al 5.49 8.09 8.13", "Ru 1.79 4.74 8.34", "Al 5.45 1.46 8.51", "Ru 0.61 8.82 8.69", "Al 4.22 5.52 8.75", "Ru 0.59 2.22 8.98", "Al 3.14 9.55 9.02", "Ru 6.61 6.06 9.50", "Al 3.04 2.78 9.56", "Ru 5.49 10.15 9.73", "Al 1.76 6.78 9.78", "Ru 5.43 3.63 10.04", "Al 1.81 0.39 10.10", "Ru 4.23 7.58 10.33", "Al 0.63 4.16 10.72", "Ru 4.24 0.80 10.79", "Al -0.66 8.14 10.84", "Al 6.66 1.62 10.95", "Ru 3.08 4.88 10.96", "Ru 1.77 9.05 11.07", "Al 5.38 5.69 12.21", "Al 4.26 9.60 12.21", "Al 4.27 2.91 12.21", "Al 2.88 7.03 12.21", "Ru 1.72 2.22 12.21", "Ru 0.56 6.27 12.21", "Ru -0.60 10.32 12.21", "Ru 1.77 9.05 13.36", "Ru 3.08 4.88 13.46", "Al 6.66 1.62 13.47", "Al -0.66 8.14 13.58", "Ru 4.24 0.80 13.63", "Al 0.63 4.16 13.71", "Ru 4.23 7.58 14.10", "Al 1.81 0.39 14.32", "Ru 5.43 3.63 14.38", "Al 1.76 6.78 14.64", "Ru 5.49 10.15 14.69", "Al 3.04 2.78 14.87", "Ru 6.61 6.06 14.93", "Al 3.14 9.55 15.40", "Ru 0.59 2.22 15.45", "Al 4.22 5.52 15.67", "Ru 0.61 8.82 15.74", "Al 5.45 1.46 15.91", "Ru 1.79 4.74 16.08", "Al 5.49 8.09 16.29", "Ru 3.04 0.77 16.46", "Al 6.66 4.10 16.66", "Ru 3.01 7.42 16.81", "Al 0.59 0.08 16.92", "Ru 4.25 3.40 17.12", "Al 0.58 6.71 17.26", "Ru 4.29 10.08 17.51", "Al 1.83 2.70 17.66", "Ru 5.48 6.04 17.82", "Al 1.83 9.36 17.98", "Ru 6.68 2.01 18.15", "Al 3.04 5.34 18.32", "Ru -0.59 8.68 18.48", "Al 4.26 1.32 18.66", "Ru 0.61 4.65 18.82", "Al 4.26 7.98 18.97", "Ru 1.80 0.60 19.13", "Al 5.51 3.98 19.38", "Ru 1.84 7.29 19.52", "Al 5.50 10.61 19.71", "Ru 3.08 3.26 19.83", "Al -0.57 6.58 19.98", "Ru 3.05 9.91 20.18", "Al 0.60 2.60 20.34", "Ru 4.30 5.95 20.55", "Al 0.64 9.23 20.72", "Ru 5.48 1.87 20.90", "Al 1.87 5.17 20.97", "Ru 5.50 8.46 21.19", "Al 2.95 1.14 21.23", "Ru -0.53 4.63 21.71", "Al 3.05 7.91 21.77", "Ru 0.59 0.54 21.95", "Al 4.33 3.91 22.00", "Ru 0.66 7.05 22.26", "Al 4.28 10.30 22.32", "Ru 1.86 3.10 22.54", "Al 5.46 6.53 22.93", "Ru 1.85 9.89 23.01", "Al 6.74 2.55 23.05", "Al -0.57 9.07 23.16", "Ru 3.01 5.81 23.18", "Ru 4.32 1.63 23.28"]}, "notes_on_the_results": {"doubts": ["In r²SCAN, PBEsol and RPBE the cleaved cell is spin-polarised."]}, "run_times": ["search for the boundary's low forms, on the learned potential NEP89 (in LAMMPS) and the learned potential PET-MAD, 2 runs: 505 to 579 s each on 16 vCPUs (AMD EPYC).", "r²SCAN relaxation of the bulk, in our DFT code (2 atoms): 21 s on 16 vCPUs (AMD EPYC).", "r²SCAN relaxation of one form of the boundary, with single points of it and of the perfect crystal, in our DFT code, 3 runs (140 atoms): 155 to 485 s each on 32 vCPUs (AMD EPYC).", "r²SCAN single points of the bicrystal and the perfect crystal, in our DFT code, 3 runs (140 atoms): 465 to 2,081 s each on 32 vCPUs (AMD EPYC).", "search for the weakest cut, on the learned potential PET-MAD (140 atoms): 211 s on 16 vCPUs (AMD EPYC).", "r²SCAN relaxation and single point of the cleaved cell, in our DFT code, 2 runs (140 atoms): 3,020 to 5,193 s each on 32 vCPUs (AMD EPYC).", "PBEsol relaxation of the bulk, in our DFT code (2 atoms): 11 s on 16 vCPUs (AMD EPYC).", "PBEsol single points of the bicrystal and the perfect crystal, in our DFT code (140 atoms): 278 s on 32 vCPUs (Intel Xeon).", "PBEsol single point of the cleaved cell, in our DFT code (140 atoms): 684 s on 32 vCPUs (AMD EPYC).", "RPBE relaxation of the bulk, in our DFT code (2 atoms): 16 s on 16 vCPUs (AMD EPYC).", "RPBE single points of the bicrystal and the perfect crystal, in our DFT code (140 atoms): 194 s on 32 vCPUs (AMD EPYC).", "RPBE single point of the cleaved cell, in our DFT code (140 atoms): 2,757 s on 32 vCPUs (Intel Xeon)."]}